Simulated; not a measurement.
{"property": "segregation of a dopant, solute or vacancy to a planar fault", "host": "SiC", "host_structure": "6H", "fault": "single Shockley stacking fault (4,2) on (0 0 0 1)", "guest": "Bi on a site of Si, at a charge of +1", "series": ["Guests on sites of Si at the single Shockley stacking fault (4,2) on (0 0 0 1) in 6H-SiC"], "definition": "A segregation energy is that of the cell with the guest at a site, less that with it at the reference, 14.2 Å from the fault's middle. A negative one means that the fault binds the guest. The fault's numbers are Zhdanov's, counted towards the Si face. The cell has a uniform background of opposite charge, and no free carriers. The record is for this charge alone, which needn't be the stable one. The fault is polar: in r²SCAN an electron's potential energy steps by +0 eV across it, as the height rises towards the cation face. So a positive guest lies 0.000 eV higher anywhere below the fault, until free carriers screen the step. Its energies are shifted to count from the crystal on the other side, with the repeated cell's own field taken out. Every method takes r²SCAN's step, so they agree more than they otherwise would. The perfect crystal has three unlike sites, of which two were tried far from the fault, and the reference is the lower, which is hexagonal. Far from the fault the cubic one lies 0.052 eV higher in r²SCAN, and that much of such a site's energy isn't the fault's doing.", "method": "r²SCAN, with plane waves and PAW, in a fixed periodic cell of 288 sites, in which the faults lie 30 Å apart and the guest 10.7 Å from its images. The learned potential PET-MAD, which knows no charge, relaxed 24 starts, with the guest or its neighbours pushed off each site. r²SCAN relaxed every atom, from each ideal site, shaken and without symmetry. The plane waves faded out smoothly about a cutoff of 390 eV, with Gaussian smearing of 0.01 eV, and energies are taken to zero width. The k-mesh was 2×2×1, shifted off Γ. The DFT code's search for lower electronic states ran on each final structure, and included magnetic ones. HSE06 and PBEsol repeated the main sites as single points on r²SCAN's structures, at 390 and 390 eV. The structures were scaled by 1.000 for PBEsol, which brings the pure host to that functional's own volume. There is no spin–orbit coupling, and no vibration or temperature. Neighbours are listed out to 2.30 Å, or to 1.22 times the nearest one's distance if that is more.", "known_errors": "No segregation energy has been checked against a measurement. Wider or longer cells moved ten guests' energies by 0.003 eV (3%) on average, and at most by 0.019. A search with about three times the starts, and harder shakes, changed one of 32 cases drawn at random by over 0.01 eV: an interstitial H, by 0.08. None of those guests had a lone pair.", "segregation_energy_on_the_site_nearest_the_fault's_middle_eV": {"r2SCAN": 0.082, "HSE06": 0.075, "PBEsol": 0.074}, "agreement": "The methods agree on the sign. They span 0.008, or 10% of their mean size.", "lowest_site_near_the_fault": {"height_ang": -3.47, "segregation_energy_eV": {"r2SCAN": 0.027, "HSE06": 0.018, "PBEsol": 0.021}}, "sites": [{"height_ang": -0.95, "segregation_energy_eV": {"r2SCAN": 0.082, "HSE06": 0.075, "PBEsol": 0.074}, "r2SCAN": {"without_the_guest": {"stacking": "cubic", "neighbours_ang": "4 C at 1.886", "bader_charge_e": 2.89}, "neighbours_ang": "4 C at 2.138", "move_off_the_site_ang": 0.0, "bader_charge_e": 1.4, "gap_on_a_mesh_that_misses_the_band_edges_eV": 2.16}}, {"height_ang": 1.57, "segregation_energy_eV": {"r2SCAN": 0.044, "HSE06": 0.046, "PBEsol": 0.043}, "r2SCAN": {"without_the_guest": {"stacking": "hexagonal", "neighbours_ang": "3 C at 1.886, 1 C at 1.894", "bader_charge_e": 2.89}, "neighbours_ang": "3 C at 2.140, 1 C at 2.145", "move_off_the_site_ang": 0.0, "bader_charge_e": 1.39, "gap_on_a_mesh_that_misses_the_band_edges_eV": 2.22}}, {"height_ang": -3.47, "segregation_energy_eV": {"r2SCAN": 0.027, "HSE06": 0.018, "PBEsol": 0.021}, "r2SCAN": {"without_the_guest": {"stacking": "cubic", "neighbours_ang": "4 C at 1.886", "bader_charge_e": 2.89}, "neighbours_ang": "3 C at 2.137, 1 C at 2.143", "move_off_the_site_ang": 0.0, "bader_charge_e": 1.39, "gap_on_a_mesh_that_misses_the_band_edges_eV": 2.18}}, {"height_ang": 4.09, "segregation_energy_eV": {"r2SCAN": 0.107}, "r2SCAN": {"without_the_guest": {"stacking": "cubic", "neighbours_ang": "4 C at 1.885", "bader_charge_e": 2.9}, "neighbours_ang": "4 C at 2.135", "move_off_the_site_ang": 0.02, "bader_charge_e": 1.44, "gap_on_a_mesh_that_misses_the_band_edges_eV": 2.2}}, {"height_ang": -13.54, "segregation_energy_eV": {"r2SCAN": 0.052}, "r2SCAN": {"without_the_guest": {"stacking": "cubic", "neighbours_ang": "4 C at 1.885", "bader_charge_e": 2.9}, "neighbours_ang": "4 C at 2.136", "move_off_the_site_ang": 0.02, "bader_charge_e": 1.43, "gap_on_a_mesh_that_misses_the_band_edges_eV": 2.34}}, {"height_ang": 14.16, "role": "the reference", "stands_at_eV": 0.0, "r2SCAN": {"without_the_guest": {"stacking": "hexagonal", "neighbours_ang": "3 C at 1.886, 1 C at 1.894", "bader_charge_e": 2.88}, "neighbours_ang": "3 C at 2.140, 1 C at 2.146", "move_off_the_site_ang": 0.0, "bader_charge_e": 1.39, "gap_on_a_mesh_that_misses_the_band_edges_eV": 2.42}}], "clean_fault_r2SCAN": {"energy_mJ_per_m2": 2.3, "expansion_along_the_normal_ang": 0.0, "volume_for_each_site_ang3": 10.33}, "perfect_crystal_r2SCAN": {"space_group": "P6_3mc (186)", "unstrained_cell_to_which_the_indices_refer": {"a_ang": 3.079, "b_ang": 3.079, "c_ang": 15.107, "alpha": 90.0, "beta": 90.0, "gamma": 120.0}, "bulk_modulus_at_fixed_shape_and_sites_GPa": 227, "unstrained_gap_eV": 2.4}, "structures_r2SCAN": {"about": "The atoms are those nearest the guest, in Å from it, with z along the fault's normal.", "cell_ang": [[9.236, -5.332, 0.0], [0.0, 10.664, 0.0], [-1.539, -0.889, 30.214]], "at_a_height_of_-0.95_ang": ["Bi 0.000 0.000 0.000", "C -1.744 -1.007 -0.715", "C 1.744 -1.007 -0.715", "C 0.000 2.014 -0.715", "C 0.000 0.000 2.140", "Si 1.573 2.730 0.002", "Si 3.150 -0.003 0.002", "Si 1.577 -2.727 0.002", "Si -1.573 2.730 0.002", "Si -1.578 -2.727 0.002", "Si -3.151 -0.003 0.002", "Si -1.577 -0.911 -2.587", "Si 1.577 -0.911 -2.587", "Si 0.000 1.821 -2.587", "Si 1.577 0.910 2.593", "Si 0.000 -1.821 2.593", "Si -1.577 0.910 2.593"], "at_the_reference": ["Bi 0.000 0.000 0.000", "C -1.743 -1.006 -0.727", "C 1.743 -1.006 -0.727", "C 0.000 2.012 -0.727", "C 0.000 0.000 2.146", "Si 1.568 2.731 -0.005", "Si 3.149 -0.008 -0.005", "Si -3.149 -0.008 -0.005", "Si -1.568 2.731 -0.004", "Si -1.581 -2.724 -0.005", "Si 1.581 -2.724 -0.005", "Si -1.579 -0.911 2.590", "Si 1.579 -0.911 2.590", "Si 0.000 1.823 2.590", "Si -1.576 -0.910 -2.598", "Si 1.576 -0.910 -2.598", "Si 0.000 1.819 -2.598"]}, "run_times": ["r²SCAN relaxation of the perfect crystal, in the DFT code (12 atoms): 18 s on 8 vCPUs (AMD EPYC).", "r²SCAN relaxation of a fault, with single points of it and of the perfect crystal, in the DFT code, 2 runs (24 to 36 atoms): 71 to 81 s each on 16 vCPUs (AMD EPYC, Intel Xeon 6975P-C).", "a search of a guest's sites and forms on the learned potential PET-MAD (288 atoms): 138 s on 16 vCPUs (Intel Xeon).", "r²SCAN runs of the wide cell without a guest, in the DFT code, 2 runs (288 atoms): 21 to 174 s each on 16 vCPUs (AMD EPYC 9755).", "r²SCAN relaxation and single point of a guest at one site, in the DFT code, 6 runs (288 atoms): 242 to 529 s each on 16 vCPUs (AMD EPYC, Intel Xeon).", "HSE06 single points on r²SCAN's structures, in the DFT code (288 atoms): 1,850 s on 32 vCPUs (AMD EPYC 9755).", "PBEsol search for the perfect crystal's volume, in the DFT code (12 atoms): 4 s on 8 vCPUs (AMD EPYC).", "PBEsol single points on r²SCAN's structures, in the DFT code, 4 runs (288 atoms): 99 to 152 s each on 16 vCPUs (AMD EPYC, Intel Xeon)."]}